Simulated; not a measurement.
{"formula": "Ru2RhAl3", "space_group": "Cmmm", "property": "Bader charges", "method": {"name": "r²SCAN, with Bader's analysis of the density", "program": "our DFT code", "known_error": "In our tests on over 100 crystals, our DFT code's and VASP's mean charges of an element differed by 0.01 e in the median, and by about 0.3 e at most, in perchlorates, where our DFT code's match a calculation with all the electrons."}, "notes": ["A Bader charge is not an oxidation state: in a salt it's usually smaller, and in an alloy it also counts how the atoms share the space.", "Our own script averages the atoms' charges, and gives any maximum of the density on a bond between two like atoms of a non-metal or metalloid to those atoms.", "Electrons between the atoms, as in an electride, count as an atom's unless the density has a maximum there."], "values": {"mean_charges_e": {"Ru": -2.15, "Rh": -1.92, "Al": 2.08}, "mean_basin_volumes_Å3": {"Ru": 21.8, "Rh": 20.9, "Al": 5.0}}, "structure": {"cell": {"a": 4.213, "b": 12.64, "c": 2.98}, "sites": [["Ru", "4i", 0, 0.335, 0], ["Rh", "2a", 0, 0, 0], ["Al", "2c", 0.5, 0, 0.5], ["Al", "4j", 0, 0.1689, 0.5]], "relaxed_in": "r²SCAN", "starting_structure": "a guess, made by putting other elements into another crystal's structure, and relaxing or resizing it with learned potentials"}, "ground_state": {"method": "r²SCAN", "program": "our DFT code", "energy_above_hull_meV_per_atom": 7, "magnetic_order": "none"}, "run_times": {"this_property": ["Our DFT code, r²SCAN single point with Bader charges (6 atoms, 1,080 k-points): 16 s on 4 vCPUs (Intel Xeon)."]}}